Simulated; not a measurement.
{"subject": "Diffusion of N along the Σ5 (210)[001] symmetric tilt boundary of Rh (fcc)", "series": ["Solutes and the host's own atoms diffusing along the Σ5 (210)[001] symmetric tilt boundary of Rh (fcc), in which the moving element changes", "Diffusion of N along grain boundaries of Rh (fcc), in which the boundary changes", "Diffusion of N along the Σ5 (210)[001] symmetric tilt boundary of metals, in which the host changes"], "method": "Plane-wave PAW r²SCAN, at a cutoff of 510 eV, with no spin–orbit coupling, zero-point energy, tunnelling or entropy. The periodic cell has 150 sites and one defect, 8.5 Å from its images. Its size is fixed, as are the atoms at its second boundary, 13.1 Å away. The perfect crystal's cell has 108 sites, and meshes that are about as dense. A learned potential proposed the defect's forms and the hops between them, some of several atoms at once, within about 4.5 Å of the boundary. An optimiser of ours then relaxed on r²SCAN's forces the forms that might be lowest, and the forms and saddles of the lowest routes, aiming at 0.03 eV/Å, on 5 k-points and with a Gaussian smearing of 0.25 eV. Those runs had no spin. Hops in which atoms pass from site to site in a ring round the cell were left out. Each relaxed hop was traced from end to end, in steps that move no atom by more than about 1 Å, so a short one may have no points but its ends and its top. No frequencies were calculated. Each energy is a single point on 25 k-points, with a search for lower electronic states, extrapolated from a smearing of 0.15 eV. There the program solves a few k-points and interpolates to the rest, and the search's trials take a coarser mesh. The other methods are such single points on r²SCAN's deciding structures, on 25 k-points, scaled to their own volume of Rh: PBEsol (480 eV, lengths × 0.9943) and RPBE (480 eV, lengths × 1.0142). Lengths, charges and moments are r²SCAN's. A route is a chain of hops that carries N on without end, at least partly along the named direction, and its migration barrier is its highest point over that defect's lowest form. Each activation energy counts from the lowest state in its own cell, so where the boundary binds the mover it can have a higher one than the crystal and still carry more. An activation energy adds the cost of forming that defect from the lowest state of N in the same cell, with the host's atoms taken from or given to the perfect crystal. N was made to travel only as an interstitial.", "known_errors": "In random cases without a gap, a second search, twice as hard and on another potential, changed the easiest direction's value by 0.03 eV on average (2% of the mean value), and by over 0.1 eV in 4 of 32, and the other direction's by 0.02 eV on average (1% of the mean value), and by over 0.1 eV in 3 of 32. In tests, mostly of metals' grain boundaries, a new search in a cell of about twice the area changed the easiest direction's value by 0.15 eV on average (8% of the mean value), and by over 0.1 eV in 7 of 12, and the other direction's by 0.13 eV on average (6% of the mean value), and by over 0.1 eV in 3 of 11. One ordered boundary or interface at 0 K isn't a real one, which is more disordered and has many routes.", "lab_check": "This sort missed its lab check, of activation energies in metals. Differences between guests in one metal were off by 0.41 eV, or 148% of their measured size. Differences between metals' self-diffusion were off by 0.50 eV, or 54% of their measured size. Most guests' measurements are of the triple product, which includes segregation, and were compared with the route's top over the guest in the perfect crystal. The median of three of our higher-energy boundaries stood for a polycrystal. Each was taken in its easiest direction, though a real polycrystal needs the harder ones too.", "clean_boundary": {"method": "r²SCAN", "crystal": "fcc", "sigma": 5, "disorientation_deg": 36.87, "energy_J_m2": 1.457, "excess_volume_A": 0.38, "work_of_separation_J_m2": 4.15, "roomiest_hole_radius_A": 2.2, "roomiest_hole_radius_in_the_bulk_A": 1.9, "repeat_in_coincidence_cells": 1, "found_by": "A search of 1,798 trials on interatomic potentials, ranked by the learned PET-MAD, varied the grains' slide, the boundary's number of atoms and its repeat, at the crystal's composition. r²SCAN relaxed the lowest candidates, and this is the lowest of those that ended soundly, or the simplest that ties with it."}, "in_the_perfect_crystal": [{"defect": "N on a site", "searched": {"PET-MAD": {"starts": 5, "forms": 2}, "r²SCAN": {"forms": 2}}, "forms": [{"form": "A", "N": {"neighbours_A": {"Rh": [1.96, 1.97, 1.97, 1.97, 1.97]}, "next_atom_beyond_those_A": 3.33, "Voronoi_volume_A3": 10.8, "from_the_nearest_Rh_site_A": 1.89, "Bader_charge_e": -0.85}, "over_the_lowest_form_eV": {"r²SCAN": 0.0}}], "lowest_form_over_the_lowest_state_of_N_here_eV": {"r²SCAN": 0.94, "PBEsol": 1.16, "RPBE": 0.86}}, {"defect": "N as an interstitial", "searched": {"PET-MAD": {"starts": 23, "forms": 2, "paths": 8}, "r²SCAN": {"forms": 2, "paths": 1}}, "forms": [{"form": "A", "N": {"neighbours_A": {"Rh": [2.0, 2.0, 2.0, 2.0, 2.0, 2.0]}, "next_atom_beyond_those_A": 3.35, "Voronoi_volume_A3": 8.0, "Bader_charge_e": -0.91}, "over_the_lowest_form_eV": {"r²SCAN": 0.0}}, {"form": "B", "N": {"neighbours_A": {"Rh": [1.86, 1.86, 1.86, 1.86]}, "next_atom_beyond_those_A": 3.18, "Voronoi_volume_A3": 9.7, "Bader_charge_e": -0.79}, "over_the_lowest_form_eV": {"r²SCAN": 0.11}}], "lowest_form_over_the_lowest_state_of_N_here_eV": {"r²SCAN": 0.0, "PBEsol": 0.0, "RPBE": 0.0}, "main_hops": [{"hop": 1, "between_forms": ["A", "B"], "atoms_that_move_A": [["N", 1.64]], "N_at_the_top": {"neighbours_A": {"Rh": [1.82, 1.82, 1.82]}, "next_atom_beyond_those_A": 2.45, "Voronoi_volume_A3": 9.1, "Bader_charge_e": -0.81}, "top_over_its_two_ends_eV": {"r²SCAN": [1.24, 1.13]}, "top_over_the_lowest_form_eV": {"r²SCAN": 1.24}}], "lowest_route_in_any_direction": {"hops_in_a_repeat": 2, "repeat_A": 2.69, "highest_hop": 1, "migration_barrier_eV": {"r²SCAN": 1.24, "PBEsol": 1.4, "RPBE": 1.13}}}], "at_the_boundary": [{"defect": "N on a site", "searched": {"PET-MAD": {"starts": 27, "forms": 15}, "r²SCAN": {"forms": 2}}, "forms": [{"form": "A", "N": {"height_A": 0.03, "neighbours_A": {"Rh": [1.95, 1.99, 2.01, 2.02, 2.02]}, "next_atom_beyond_those_A": 3.42, "Voronoi_volume_A3": 10.7, "from_the_nearest_Rh_site_A": 1.9, "Bader_charge_e": -0.86}, "over_the_lowest_form_eV": {"r²SCAN": 0.0}}, {"form": "B", "N": {"height_A": 0.7, "neighbours_A": {"Rh": [1.92, 1.92, 1.97, 1.97]}, "next_atom_beyond_those_A": 2.88, "Voronoi_volume_A3": 11.5, "from_the_nearest_Rh_site_A": 1.28, "Bader_charge_e": -0.79}, "over_the_lowest_form_eV": {"r²SCAN": 0.12}}], "lowest_form_over_the_lowest_state_of_N_here_eV": {"r²SCAN": 0.33, "PBEsol": 0.45, "RPBE": 0.26}}, {"defect": "N as an interstitial", "searched": {"PET-MAD": {"starts": 71, "forms": 29, "paths": 290}, "r²SCAN": {"forms": 5, "paths": 8, "further_tops_looked_at": 10}}, "forms": [{"form": "A", "N": {"height_A": 0.02, "neighbours_A": {"Rh": [2.01, 2.01, 2.06, 2.07, 2.08, 2.13]}, "next_atom_beyond_those_A": 3.46, "Voronoi_volume_A3": 9.4, "Bader_charge_e": -0.9}, "over_the_lowest_form_eV": {"r²SCAN": 0.0}}, {"form": "B", "N": {"height_A": 0.04, "neighbours_A": {"Rh": [1.91, 2.02, 2.02, 2.08, 2.11]}, "next_atom_beyond_those_A": 3.14, "Voronoi_volume_A3": 10.4, "Bader_charge_e": -0.85}, "over_the_lowest_form_eV": {"r²SCAN": 0.09}}], "lowest_form_over_the_lowest_state_of_N_here_eV": {"r²SCAN": 0.0, "PBEsol": 0.0, "RPBE": 0.0}, "main_hops": [{"hop": 1, "between_forms": ["B", "A"], "atoms_that_move_A": [["N", 1.56]], "N_at_the_top": {"height_A": 0.04, "neighbours_A": {"Rh": [1.89, 1.89, 1.89]}, "next_atom_beyond_those_A": 2.45, "Voronoi_volume_A3": 10.6, "Bader_charge_e": -0.78}, "top_over_its_two_ends_eV": {"r²SCAN": [0.38, 0.47]}, "top_over_the_lowest_form_eV": {"r²SCAN": 0.47}}, {"hop": 2, "between_forms": ["B", "B"], "atoms_that_move_A": [["N", 2.02]], "N_at_the_top": {"height_A": 0.01, "neighbours_A": {"Rh": [1.81, 1.85, 1.85]}, "next_atom_beyond_those_A": 2.72, "Voronoi_volume_A3": 11.5, "Bader_charge_e": -0.79}, "top_over_its_two_ends_eV": {"r²SCAN": [0.59, 0.59]}, "top_over_the_lowest_form_eV": {"r²SCAN": 0.68}}, {"hop": 3, "between_forms": ["A", "B"], "atoms_that_move_A": [["N", 3.14]], "N_at_the_top": {"height_A": 0.05, "neighbours_A": {"Rh": [1.78, 1.83, 1.83]}, "next_atom_beyond_those_A": 2.83, "Voronoi_volume_A3": 11.5, "Bader_charge_e": -0.73}, "top_over_its_two_ends_eV": {"r²SCAN": [0.91, 0.82]}, "top_over_the_lowest_form_eV": {"r²SCAN": 0.91}}], "lowest_route_along_[001]": {"hops_in_a_repeat": 3, "repeat_A": {"[001]": 3.8, "[1-20]": 0.0}, "highest_hop": 2, "migration_barrier_eV": {"r²SCAN": 0.68, "PBEsol": 0.84, "RPBE": 0.57}}, "lowest_route_along_[1-20]": {"hops_in_a_repeat": 2, "repeat_A": {"[001]": 1.9, "[1-20]": 4.25}, "highest_hop": 3, "migration_barrier_eV": {"r²SCAN": 0.91, "PBEsol": 1.06, "RPBE": 0.76}}}], "result": {"in the perfect crystal": {"carried_in_r²SCAN_by": "N as an interstitial", "activation_energy_eV": {"r²SCAN": 1.24, "PBEsol": 1.4, "RPBE": 1.13}}, "along [001]": {"carried_in_r²SCAN_by": "N as an interstitial", "activation_energy_eV": {"r²SCAN": 0.68, "PBEsol": 0.84, "RPBE": 0.57}}, "along [1-20]": {"carried_in_r²SCAN_by": "N as an interstitial", "activation_energy_eV": {"r²SCAN": 0.91, "PBEsol": 1.06, "RPBE": 0.76}}, "segregation_energy_eV_negative_if_bound": {"r²SCAN": -1.18, "PBEsol": -1.23, "RPBE": -1.05}, "easiest_top_over_the_lowest_state_in_the_perfect_crystal_eV": {"r²SCAN": -0.5, "PBEsol": -0.39, "RPBE": -0.47}, "easiest_direction_less_the_perfect_crystal_eV": {"r²SCAN": -0.56, "PBEsol": -0.56, "RPBE": -0.56}, "agreement": "The methods agree on the sign. In r²SCAN, PBEsol and RPBE the activation energy is lower along the boundary. They span 0.00 eV, or 0% of the largest.", "with_the_segregation_energy_counted": {"about": "That difference plus the segregation energy is the change in the activation energy of the flux of N, while it's dilute and in equilibrium with the perfect crystal. A strongly bound one soon fills its sites, and then gains less.", "easiest_direction_less_the_perfect_crystal_eV": {"r²SCAN": -1.74, "PBEsol": -1.78, "RPBE": -1.6}, "agreement": "The methods agree on the sign. In r²SCAN, PBEsol and RPBE that flux has a lower activation energy along the boundary. They span 0.18 eV, or 10% of the largest."}, "log10_rates": {"about": "The common logarithm of (kT/h) exp(−E/kT), per second, with that activation energy as E. The prefactor is assumed, and entropies and correlation are left out, so it may be off by a few powers of ten.", "at_100_C": {"easiest direction": {"r²SCAN": 3.7, "PBEsol": 1.5, "RPBE": 5.2, "spread": 3.7}, "perfect crystal": {"r²SCAN": -3.9, "PBEsol": -6.0, "RPBE": -2.4, "spread": 3.6}}, "at_400_C": {"easiest direction": {"r²SCAN": 8.1, "PBEsol": 6.9, "RPBE": 8.9, "spread": 2.0}, "perfect crystal": {"r²SCAN": 3.9, "PBEsol": 2.7, "RPBE": 4.7, "spread": 2.0}}}}, "structures": {"of": "N as an interstitial, at the boundary, relaxed in r²SCAN", "cell_A": [[9.5016, -4.2492, 0.0], [0.0, 8.4984, 0.0], [0.0, 0.0, 26.248]], "boundary_at_z_A": 13.12, "symbols": "Rh Rh Rh Rh Rh Rh Rh Rh Rh Rh Rh Rh Rh Rh Rh Rh Rh Rh Rh Rh Rh Rh Rh Rh Rh Rh Rh Rh Rh Rh Rh Rh Rh Rh Rh Rh Rh Rh Rh Rh Rh Rh Rh Rh Rh Rh Rh Rh Rh Rh Rh Rh Rh Rh Rh Rh Rh Rh Rh Rh Rh Rh Rh Rh Rh Rh Rh Rh Rh Rh Rh Rh Rh Rh Rh Rh Rh Rh Rh Rh Rh Rh Rh Rh Rh Rh Rh Rh Rh Rh Rh Rh Rh Rh Rh Rh Rh Rh Rh Rh Rh Rh Rh Rh Rh Rh Rh Rh Rh Rh Rh Rh Rh Rh Rh Rh Rh Rh Rh Rh Rh Rh Rh Rh Rh Rh Rh Rh Rh Rh Rh Rh Rh Rh Rh Rh Rh Rh Rh Rh Rh Rh Rh Rh Rh Rh Rh Rh Rh Rh N", "lowest_form_A": [[0.95, 2.61, 1.15], [2.85, 0.88, 1.79], [2.85, 0.83, 24.38], [0.95, 2.54, 25.02], [0.95, 0.02, 26.21], [4.75, 2.61, 1.15], [6.65, 0.88, 1.79], [6.65, 0.83, 24.38], [4.75, 2.54, 25.02], [4.75, 0.02, 26.21], [2.85, 6.86, 1.15], [4.75, 5.13, 1.79], [4.75, 5.08, 24.38], [2.85, 6.79, 25.02], [2.85, 4.27, 26.21], [8.55, 2.61, 1.15], [10.45, 0.88, 1.79], [10.45, 0.83, 24.38], [8.55, 2.54, 25.02], [8.55, 0.02, 26.21], [6.65, 6.86, 1.15], [8.55, 5.13, 1.79], [8.55, 5.08, 24.38], [6.65, 6.79, 25.02], [6.65, 4.27, 26.21], [-0.95, 3.43, 2.69], [0.95, 1.71, 3.57], [2.85, 0.02, 4.37], [-0.95, 2.57, 5.24], [0.95, 0.87, 6.12], [0.95, 3.43, 6.9], [2.85, 1.73, 7.78], [0.95, 0.03, 8.65], [0.94, 2.59, 9.46], [2.86, 0.86, 10.33], [-0.95, 3.38, 11.23], [0.98, 1.66, 11.9], [1.06, 4.24, 13.08], [0.97, 1.62, 14.27], [-0.95, 3.35, 14.94], [2.86, 0.82, 15.84], [0.94, 2.55, 16.7], [-0.95, 4.24, 17.52], [2.85, 1.69, 18.38], [0.95, 3.38, 19.26], [0.95, 0.82, 20.05], [-0.95, 2.52, 20.93], [0.95, 4.22, 21.8], [0.95, 1.65, 22.59], [-0.95, 3.38, 23.48], [2.85, 3.43, 2.69], [4.75, 1.71, 3.57], [6.65, 0.02, 4.37], [2.85, 2.57, 5.24], [4.75, 0.87, 6.11], [4.75, 3.43, 6.9], [6.66, 1.74, 7.77], [4.75, 0.02, 8.64], [4.75, 2.59, 9.44], [6.63, 0.88, 10.29], [2.85, 3.4, 11.23], [4.74, 1.69, 11.89], [4.73, 4.21, 13.09], [4.74, 1.65, 14.28], [2.85, 3.37, 14.94], [6.63, 0.85, 15.87], [4.74, 2.55, 16.72], [2.85, 4.23, 17.52], [6.65, 1.69, 18.4], [4.75, 3.38, 19.26], [4.75, 0.82, 20.05], [2.85, 2.52, 20.93], [4.75, 4.22, 21.8], [4.75, 1.65, 22.59], [2.85, 3.38, 23.48], [0.95, 7.68, 2.68], [2.85, 5.96, 3.57], [4.75, 4.27, 4.37], [0.95, 6.82, 5.23], [2.85, 5.12, 6.11], [2.85, 7.68, 6.9], [4.76, 5.98, 7.78], [2.85, 4.27, 8.64], [2.86, 6.84, 9.44], [4.74, 5.11, 10.33], [0.97, 7.66, 11.23], [2.86, 5.94, 11.89], [2.87, 8.46, 13.09], [2.86, 5.9, 14.28], [0.97, 7.62, 14.93], [4.74, 5.07, 15.84], [2.86, 6.8, 16.72], [0.95, 8.48, 17.52], [4.76, 5.94, 18.38], [2.85, 7.63, 19.26], [2.85, 5.07, 20.05], [0.95, 6.77, 20.93], [2.85, 8.47, 21.8], [2.85, 5.9, 22.59], [0.95, 7.63, 23.48], [6.65, 3.43, 2.68], [8.55, 1.71, 3.57], [10.45, 0.02, 4.37], [6.65, 2.57, 5.23], [8.55, 0.87, 6.1], [8.55, 3.44, 6.89], [10.45, 1.74, 7.77], [8.55, 0.03, 8.64], [8.55, 2.59, 9.43], [10.47, 0.88, 10.29], [6.64, 3.41, 11.23], [8.56, 1.75, 11.86], [8.55, 4.21, 13.09], [8.55, 1.72, 14.3], [6.64, 3.37, 14.94], [10.47, 0.85, 15.87], [8.55, 2.54, 16.73], [6.65, 4.24, 17.52], [10.45, 1.69, 18.4], [8.55, 3.39, 19.28], [8.55, 0.82, 20.06], [6.65, 2.52, 20.93], [8.55, 4.22, 21.8], [8.55, 1.65, 22.59], [6.65, 3.38, 23.48], [4.75, 7.68, 2.69], [6.65, 5.96, 3.57], [8.55, 4.28, 4.36], [4.75, 6.82, 5.24], [6.65, 5.12, 6.12], [6.65, 7.68, 6.9], [8.55, 5.98, 7.79], [6.65, 4.28, 8.65], [6.66, 6.84, 9.46], [8.55, 5.11, 10.35], [4.75, 7.65, 11.23], [6.62, 5.91, 11.9], [6.54, 8.49, 13.08], [6.63, 5.87, 14.27], [4.75, 7.62, 14.93], [8.55, 5.07, 15.82], [6.66, 6.8, 16.7], [4.75, 8.48, 17.52], [8.55, 5.94, 18.38], [6.65, 7.63, 19.26], [6.65, 5.07, 20.05], [4.75, 6.77, 20.93], [6.65, 8.47, 21.8], [6.65, 5.9, 22.59], [4.75, 7.63, 23.48], [-0.95, 4.27, 13.1]], "top_of_the_easiest_route_A": [[0.95, 2.61, 1.15], [2.85, 0.88, 1.79], [2.85, 0.83, 24.38], [0.95, 2.54, 25.02], [0.95, 0.02, 26.21], [4.75, 2.61, 1.15], [6.65, 0.88, 1.79], [6.65, 0.83, 24.38], [4.75, 2.54, 25.02], [4.75, 0.02, 26.21], [2.85, 6.86, 1.15], [4.75, 5.13, 1.79], [4.75, 5.08, 24.38], [2.85, 6.79, 25.02], [2.85, 4.27, 26.21], [8.55, 2.61, 1.15], [10.45, 0.88, 1.79], [10.45, 0.83, 24.38], [8.55, 2.54, 25.02], [8.55, 0.02, 26.21], [6.65, 6.86, 1.15], [8.55, 5.13, 1.79], [8.55, 5.08, 24.38], [6.65, 6.79, 25.02], [6.65, 4.27, 26.21], [-0.95, 3.43, 2.69], [0.95, 1.71, 3.57], [2.85, 0.02, 4.37], [-0.95, 2.57, 5.24], [0.95, 0.87, 6.11], [0.95, 3.43, 6.89], [2.85, 1.73, 7.78], [0.95, 0.03, 8.66], [0.95, 2.6, 9.42], [2.87, 0.85, 10.32], [-0.99, 3.43, 11.2], [0.95, 1.62, 11.81], [0.95, 4.74, 13.07], [0.95, 1.57, 14.36], [-0.99, 3.39, 14.97], [2.87, 0.8, 15.85], [0.95, 2.56, 16.74], [-0.95, 4.24, 17.53], [2.85, 1.68, 18.39], [0.95, 3.38, 19.27], [0.95, 0.82, 20.05], [-0.95, 2.51, 20.93], [0.95, 4.22, 21.8], [0.95, 1.65, 22.59], [-0.95, 3.38, 23.48], [2.85, 3.43, 2.69], [4.75, 1.71, 3.57], [6.65, 0.02, 4.37], [2.85, 2.57, 5.24], [4.75, 0.87, 6.11], [4.75, 3.43, 6.9], [6.65, 1.74, 7.78], [4.76, 0.03, 8.64], [4.75, 2.59, 9.44], [6.65, 0.88, 10.32], [2.89, 3.43, 11.19], [4.76, 1.7, 11.9], [4.76, 4.23, 13.09], [4.75, 1.65, 14.27], [2.89, 3.39, 14.97], [6.65, 0.83, 15.85], [4.74, 2.55, 16.72], [2.85, 4.24, 17.52], [6.65, 1.69, 18.39], [4.75, 3.38, 19.27], [4.75, 0.82, 20.05], [2.85, 2.51, 20.93], [4.75, 4.22, 21.8], [4.75, 1.65, 22.59], [2.85, 3.38, 23.48], [0.95, 7.68, 2.69], [2.85, 5.96, 3.57], [4.75, 4.27, 4.37], [0.95, 6.82, 5.23], [2.85, 5.12, 6.11], [2.85, 7.68, 6.9], [4.76, 5.99, 7.78], [2.85, 4.28, 8.64], [2.85, 6.84, 9.44], [4.76, 5.12, 10.32], [0.95, 7.61, 11.26], [2.92, 5.98, 11.88], [2.89, 8.46, 13.09], [2.92, 5.94, 14.29], [0.95, 7.56, 14.91], [4.75, 5.08, 15.85], [2.85, 6.8, 16.73], [0.95, 8.48, 17.51], [4.76, 5.94, 18.39], [2.85, 7.63, 19.27], [2.85, 5.07, 20.06], [0.95, 6.76, 20.94], [2.85, 8.47, 21.8], [2.85, 5.9, 22.59], [0.95, 7.63, 23.48], [6.65, 3.43, 2.69], [8.55, 1.71, 3.57], [10.45, 0.02, 4.36], [6.65, 2.57, 5.24], [8.55, 0.87, 6.11], [8.55, 3.43, 6.9], [10.45, 1.74, 7.77], [8.55, 0.03, 8.64], [8.55, 2.6, 9.44], [10.45, 0.87, 10.31], [6.63, 3.43, 11.23], [8.48, 1.74, 11.88], [8.51, 4.21, 13.09], [8.48, 1.69, 14.29], [6.63, 3.39, 14.93], [10.45, 0.83, 15.85], [8.55, 2.55, 16.73], [6.65, 4.23, 17.53], [10.45, 1.68, 18.39], [8.55, 3.38, 19.27], [8.55, 0.82, 20.06], [6.65, 2.52, 20.93], [8.55, 4.22, 21.8], [8.55, 1.65, 22.59], [6.65, 3.38, 23.48], [4.75, 7.68, 2.69], [6.65, 5.96, 3.57], [8.55, 4.27, 4.37], [4.75, 6.82, 5.24], [6.65, 5.12, 6.11], [6.65, 7.68, 6.9], [8.55, 5.98, 7.78], [6.65, 4.28, 8.64], [6.66, 6.84, 9.44], [8.53, 5.1, 10.32], [4.77, 7.68, 11.23], [6.65, 5.95, 11.9], [6.64, 8.48, 13.09], [6.65, 5.9, 14.27], [4.77, 7.64, 14.93], [8.53, 5.05, 15.85], [6.66, 6.79, 16.72], [4.76, 8.48, 17.53], [8.55, 5.93, 18.39], [6.65, 7.63, 19.27], [6.65, 5.07, 20.05], [4.75, 6.76, 20.93], [6.65, 8.46, 21.8], [6.65, 5.9, 22.59], [4.75, 7.63, 23.48], [0.95, 2.93, 13.11]]}, "run_times": ["search for forms and paths on the learned potential PET-MAD, 18 runs (108 to 151 atoms): 1 to 395 s each on 8 vCPUs (AMD EPYC, AMD EPYC 9755, Intel Xeon).", "search for forms and paths on the learned potential PET-MAD, 3 runs (108 to 151 atoms): 20 to 3,617 s each on 16 vCPUs (AMD EPYC, AMD EPYC 9755, Intel Xeon 6975P-C).", "r²SCAN relaxations of forms, paths and saddles in the DFT code, 20 runs (150 to 151 atoms): 123 to 2,036 s each on 16 vCPUs (AMD EPYC, Intel Xeon).", "force constants on the learned potential PET-MAD, from which DFT's optimiser starts, 2 runs (108 to 150 atoms): 39 to 69 s each on 8 vCPUs (AMD EPYC 9755).", "r²SCAN relaxations of forms, paths and saddles in the DFT code, 2 runs (108 to 150 atoms): 13 to 15 s each on one H100.", "r²SCAN single point, with a search for lower electronic states, in the DFT code, 11 runs (108 to 151 atoms): 38 to 90 s each on one H100.", "r²SCAN single point, with a search for lower electronic states, in the DFT code, 2 runs (150 atoms): 1,255 to 4,268 s each on 16 vCPUs (AMD EPYC, Intel Xeon).", "PBEsol stresses of the perfect crystal, for its lattice, in the DFT code (1 atoms): 6 s on 16 vCPUs (AMD EPYC).", "PBEsol single point, with a search for lower electronic states, in the DFT code, 5 runs (108 to 151 atoms): 25 to 47 s each on one H100.", "PBEsol single point, with a search for lower electronic states, in the DFT code, 4 runs (109 to 150 atoms): 154 to 714 s each on 16 vCPUs (AMD EPYC, Intel Xeon).", "RPBE stresses of the perfect crystal, for its lattice, in the DFT code (1 atoms): 5 s on 16 vCPUs (AMD EPYC).", "RPBE single point, with a search for lower electronic states, in the DFT code, 5 runs (108 to 151 atoms): 32 to 34 s each on one H100.", "RPBE single point, with a search for lower electronic states, in the DFT code, 4 runs (109 to 150 atoms): 165 to 795 s each on 16 vCPUs (AMD EPYC, Intel Xeon).", "r²SCAN relaxations of forms, paths and saddles in the DFT code, 4 runs (108 to 109 atoms): 277 to 418 s each on 8 vCPUs (AMD EPYC, Intel Xeon).", "PBEsol single point, with a search for lower electronic states, in the DFT code (108 atoms): 21 s on one H200.", "RPBE single point, with a search for lower electronic states, in the DFT code (108 atoms): 22 s on one H200."]}